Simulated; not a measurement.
{"material": "amorphous Ge₁₂Ga₈Te₈₀", "family": "chalcogenide glasses", "design": {"Ge": 12, "As": 0, "Sb": 0, "Si": 0, "Ga": 8, "chalcogens": {"Te": 100}}, "nominal_atomic_percent": {"Ge": 12, "Ga": 8, "Te": 80.0}, "method": "One small cell of this glass, which a learned potential quenched from the melt. r²SCAN-D3 in the DFT code relaxed the atoms without spin, in a cell whose volume the potential had set, and HSE06 was run on the result. A gap lies between a cell's highest filled and lowest empty levels at Γ. The gap without tail states leaves about four orbitals per hundred atoms out of each band. The formation energy is from the elements' crystals, with no correction. The quench is many orders of magnitude faster than any real melt's, and the glass has no hydrogen or pores, so a deposited film may be denser or lighter. This composition may crystallise or unmix when it is really melted. In tests r²SCAN-D3 lowered the potential's resting cells by 20 to 75 meV/atom, so the potential's structures are approximate.", "check_against_measurements": "None of these values has been checked against measurements.", "atoms_in_the_cell": {"Ga": 6, "Ge": 10, "Te": 64}, "shows_crystalline_order": false, "formation_energy_ev_per_atom": -0.0, "r2scan_gap_ev": 0.389, "r2scan_gap_without_tail_states_ev": 0.879, "hse06_gap_ev": 0.539, "hse06_gap_without_tail_states_ev": 1.167, "relaxation": {"converged": true, "steps": 23, "energy_change_ev": -3.56, "largest_force_left_ev_per_angstrom": 0.04}, "structure_from_the_learned_potential": {"cubic_cell_side_angstrom": 14.172, "positions_angstrom": {"Ga": [[9.378, 1.866, 12.728], [0.588, 10.508, 1.374], [3.139, 6.064, 7.653], [1.797, 2.599, 11.324], [4.379, 3.592, 4.857], [10.188, 2.014, 5.928]], "Ge": [[11.447, 5.579, 6.473], [1.733, 11.734, 4.651], [13.38, 1.937, 8.217], [3.13, 1.673, 7.739], [0.453, 8.212, 5.706], [4.549, 0.151, 6.299], [4.323, 9.724, 9.855], [12.214, 4.692, 13.792], [8.001, 10.74, 8.955], [3.666, 11.027, 13.324]], "Te": [[7.7, 3.285, 11.29], [11.102, 6.746, 10.711], [4.12, 5.17, 2.759], [4.565, 8.688, 14.021], [6.501, 4.016, 6.37], [9.057, 13.454, 12.16], [4.691, 11.96, 11.13], [10.89, 13.639, 6.002], [9.387, 5.321, 8.101], [7.762, 7.001, 1.623], [13.734, 10.678, 5.658], [7.477, 13.243, 3.076], [4.694, 7.51, 11.392], [12.014, 10.922, 9.765], [4.21, 12.843, 0.949], [1.035, 0.123, 7.818], [8.474, 8.126, 5.804], [9.988, 9.848, 7.483], [2.211, 3.866, 6.411], [1.782, 2.506, 0.992], [5.486, 5.563, 8.63], [11.828, 2.651, 12.197], [6.486, 10.669, 3.499], [3.51, 11.929, 6.541], [8.542, 9.645, 1.834], [5.731, 2.6, 0.928], [2.75, 10.168, 2.799], [9.449, 2.538, 8.45], [5.973, 9.535, 7.837], [10.92, 12.704, 14.125], [0.119, 6.901, 3.454], [12.864, 8.827, 11.424], [7.69, 13.367, 9.141], [4.032, 2.057, 10.117], [10.501, 6.856, 4.397], [3.094, 8.005, 5.91], [5.338, 0.452, 13.326], [12.251, 4.238, 2.21], [7.588, 7.417, 11.224], [6.298, 4.61, 13.25], [5.847, 7.116, 3.687], [13.448, 13.037, 11.019], [1.713, 6.954, 9.752], [10.143, 12.583, 3.573], [10.858, 9.944, 13.806], [4.434, 1.135, 3.891], [13.553, 12.799, 1.985], [12.896, 8.713, 1.866], [8.989, 2.059, 1.161], [7.121, 13.793, 6.473], [11.592, 0.418, 9.449], [11.64, 1.566, 1.902], [1.831, 9.686, 9.146], [13.239, 7.075, 7.668], [0.966, 0.813, 13.078], [0.07, 3.831, 9.789], [1.245, 14.069, 3.573], [1.098, 10.727, 12.99], [8.346, 2.96, 4.333], [0.164, 6.132, 13.149], [10.219, 6.328, 13.361], [12.585, 3.183, 5.839], [2.464, 4.509, 13.26], [8.27, 10.057, 11.492]]}}, "structure_relaxed_by_dft": {"cubic_cell_side_angstrom": 14.172, "positions_angstrom": {"Ga": [[9.134, 2.021, 12.972], [0.525, 10.558, 1.289], [3.099, 5.99, 7.758], [1.782, 2.42, 11.309], [4.568, 3.441, 4.688], [10.187, 1.798, 6.232]], "Ge": [[11.378, 5.523, 6.236], [1.748, 11.908, 4.464], [13.607, 2.022, 8.205], [3.266, 1.602, 7.603], [0.559, 8.146, 5.332], [4.795, 0.094, 6.221], [4.374, 9.68, 9.907], [12.144, 4.558, 13.891], [8.013, 10.891, 9.323], [3.649, 10.938, 13.273]], "Te": [[7.592, 3.417, 11.324], [10.824, 6.932, 10.829], [4.148, 5.07, 2.694], [4.571, 8.662, 13.938], [6.484, 3.567, 6.429], [8.463, 13.543, 12.521], [4.365, 12.063, 11.023], [10.852, 13.435, 6.063], [9.553, 5.232, 8.138], [7.63, 6.964, 2.091], [13.87, 10.611, 5.449], [7.797, 13.087, 2.723], [4.725, 7.254, 11.126], [12.003, 10.972, 9.642], [4.21, 12.677, 0.983], [1.063, 0.149, 7.281], [8.223, 7.723, 6.076], [10.056, 9.682, 8.136], [2.419, 3.813, 6.319], [1.812, 2.517, 1.152], [5.515, 6.018, 8.623], [11.716, 2.404, 12.49], [7.233, 10.768, 4.267], [3.433, 12.008, 6.446], [8.06, 9.678, 1.844], [5.598, 2.344, 0.702], [2.82, 10.411, 2.611], [9.707, 2.479, 8.745], [6.031, 9.909, 7.912], [11.263, 13.028, 12.996], [0.539, 7.019, 3.017], [12.49, 9.108, 11.656], [7.906, 13.55, 9.276], [4.017, 1.898, 10.031], [9.943, 6.779, 4.207], [3.122, 7.955, 5.98], [5.31, 0.261, 13.016], [12.012, 4.516, 2.3], [7.618, 7.464, 11.186], [5.974, 4.564, 13.246], [5.435, 7.192, 3.946], [0.375, 13.342, 10.569], [1.515, 6.865, 9.731], [10.524, 12.929, 3.328], [11.138, 10.466, 13.882], [4.358, 0.969, 3.818], [13.563, 12.972, 1.524], [12.907, 8.756, 1.892], [8.585, 2.153, 1.364], [7.34, 13.586, 6.452], [12.121, 0.338, 9.586], [11.249, 1.86, 2.482], [1.885, 9.564, 9.162], [13.131, 7.206, 7.244], [1.165, 0.479, 12.971], [0.115, 3.852, 9.892], [0.797, 0.019, 3.537], [1.101, 10.528, 12.924], [8.567, 3.039, 4.654], [0.044, 6.0, 13.205], [10.291, 6.327, 13.481], [12.572, 3.106, 5.955], [2.275, 4.312, 13.314], [7.912, 10.118, 11.824]]}}, "run_times": ["a learned potential's quench at 0.5 K/ps in LAMMPS, 4 melts to a run, 4 runs (400 atoms): 3,807 to 5,488 s each on 4 vCPUs (AMD EPYC, Intel Xeon).", "a learned potential's quench of 6 small cells in LAMMPS (80 atoms): 242 s on 4 vCPUs (AMD EPYC).", "r²SCAN-D3 relaxation, 6 runs (77 to 82 atoms): 330 to 809 s each on 16 vCPUs (AMD EPYC, Intel Xeon).", "r²SCAN-D3 single point, 6 runs (77 to 82 atoms): 9 to 23 s each on 16 vCPUs (AMD EPYC, Intel Xeon).", "HSE06 single point, 6 runs (77 to 82 atoms): 29 to 111 s each on 16 vCPUs (AMD EPYC, Intel Xeon)."]}